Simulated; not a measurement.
{"film": "amorphous InGaZnO₄ of low density (5.24 g/cm³)", "defect": "one added F", "series": "Added F atoms in amorphous InGaZnO₄ of low density (5.24 g/cm³), from site to site", "method": "Plane-wave PAW DFT in our DFT code, at the one k-point (¼, ¼, ¼) and at the film's own fixed lattice. r²SCAN found the structures, with the middle of a smooth cutoff at 330 eV in the searches and then at 540 eV. HSE06, DD-PBE0 and HISS are single points at those structures, at 510 eV. DD-PBE0 has 1/ε∞ = 0.307 of exact exchange, by the film's calculated ε∞, and HISS is a double range-separated hybrid. An even number of electrons was relaxed without spin, and then tested for a lower magnetic state in r²SCAN, but not in the hybrids. \"HSE06, relaxed\" is no single point, but has each structure converged again in HSE06. At each charge DFT relaxed starting structures about the site. Where a first round of those gave a form of the wanted sort, with an even number of electrons, a learned potential proposed more. The lowest form of that sort was taken, which needn't be the lowest in the cell. Where hops were searched, it then settled, step by step, into any lower minimum that it reaches with its charge kept, either over less than 0.2 eV or, if that minimum is no hop away, by a way no higher than its lowest hop. The film wasn't annealed about it. Only the ion F⁻ was searched, between the film's atoms or in the place of an O that it pushes out. The first starts lay within about 3.5 Å of the chosen O, and were followed wherever they relaxed to. A hop moves the defect by over 1.5 Å, or changes which anions are bonded to each other. It keeps its charge all the way, and in r²SCAN has a barrier back of at least 0.15 eV. Ways on which the charge leaves for a band weren't aimed at, and don't count. A move of under 2.5 Å counts only if the ion both loses a metal and gains one. Changing places with an O was hardly searched. A hop may only cross the void that it's in, and leaving that can take several times as much, so the lowest doesn't show how mobile it is. A hop's barrier is r²SCAN's highest saddle over the start, with no zero-point energy or correction for images. Where it has several, those within 0.1 eV of that one were tested too, and some lower ones, as where its prefactor is large. Its rate adds the waiting time over any of them that lengthens the wait by a quarter or more in some method. An untested one may still be the slowest. A rate is along that one way, and counts no time in any minimum but the start. A hop's end may fall further. A single hop may be undone, so these aren't the activation energies of diffusion. Climbing-image nudged elastic bands (NEBs) ran towards the likeliest neighbouring minima. A saddle was sought at each hump, and any that converged was relaxed down both sides, until saddles, or NEBs with no hump, joined the two ends, or a few rounds had run. The lowest hops found are given, with each sort of end in turn. Rates are from harmonic transition-state theory with quantum modes and no thermal expansion, times Skodje and Truhlar's tunnelling factor for a parabolic barrier. A prefactor is one saddle's rate divided by exp(−barrier/kT), so it includes the zero-point energy, which the barrier leaves out. Every method's rate has r²SCAN's prefactor, in which any other mode within 15 cm⁻¹ of zero counts as 15. The modes are the whole cell's, at the lower cutoff. Structures and charges are r²SCAN's. A way that was still unjoined after a few rounds of NEBs was dropped, unless those put it under every joined hop, in which case more were run. In, Ga and Zn count as bonded to O, F or N within 2.65, 2.35 and 2.5 Å, and to Cl within 0.35 more. Two anions are bonded within 2.1 Å, or 2.3 with Cl. A metal's count of O leaves out an added O₂. Its bond to O is broken or made if it passes that length by 0.15 Å on both sides.", "film's_making": "The film is modelled by 8 cubic, periodic and stoichiometric cells of 168 atoms, with no surface and no hydrogen of their own. A learned potential cooled each from a melt, at 10 K/ps from 1,900 to 700 K, in a swollen box that it then released, which left it less dense, with wider voids. r²SCAN relaxed the cells to zero pressure, though a cube keeps a shear stress of about 1 GPa, and aged them: it put a vacancy (neutral, and +2) or a proton at each O, or a hydride beside each metal atom, relaxed, undid that and relaxed again, and kept any form that was over 0.04 eV lower with no O–O or metal–metal bond. A wider search can still find lower ones. A sputtered or ALD film isn't made so, and its structure may differ.", "known_errors": "At 14 sites of seven such defects in two compositions, r²SCAN's search was repeated with about twice the starts and paths. Two, of F and Cl in an O's place, found lower starts and hadn't ended. Of the others' 14 lowest barriers, eight stayed within 0.05 eV, and six fell, by 3 to 23%, so a lower hop is often missed. Converged again in cells four times as large, in r²SCAN at the lower cutoff, 13 barriers moved by 0.06 eV (root mean square; 4% of their mean), and one of them by about 20%. Another, which moves 26 atoms, didn't converge there. At the same structures, 94 r²SCAN barriers, none of them O₂'s, differed in VASP by 0.05 eV (root mean square; 4% of their mean), and the oxide ion's by 9%. Against the RPA at the same structures, 131 barriers of F, Cl, N₂ and the oxide ion differed by 8% in r²SCAN, 4% in HSE06, 5% in DD-PBE0 and 14% in HISS (root mean squares, over their mean of 1.3 eV). These defects' prefactors weren't tested, and nor was the harmonic approximation.", "lab_check": "We know of no measured barrier or rate that is surely this defect's, so these values are unchecked.", "cell": {"atoms": "In24 Ga24 Zn24 O96", "side_Å": 13.43, "film's_density_g/cm³": 5.24}, "site": "cell 7, site 77, an O that was chosen at random, apart from its cell's others", "charges": [{"charge": "−1", "start": {"it_is": "a fluoride ion", "its_anions": [{"atom": "F", "its_metals_(and_how_many_O_each_has)": "Zn at 1.94 Å (3 O), Ga at 2.01 Å (4 O)", "Bader_charge_e": -0.8}]}, "search": "21 relaxations at neighbouring places, 28 NEBs and 32 saddles, some of which may be the same", "hops": [{"hop": "F moves to another place", "its_move_Å": 2.55, "its_metals": {"kept": "Zn", "lost": "Ga", "gained": "Ga2"}, "saddles_on_the_way": 1, "film's_change": {"furthest_move": "F by 2.55 Å", "move_over_0.5_Å": "1 F, 6 O, 3 Zn and 1 Ga", "bonds_broken": "2 In–O and 2 Zn–O", "bonds_made": "1 In–O and 2 Zn–O"}, "saddle": {"its_unstable_mode_moves_most": "F", "its_anions": [{"atom": "F", "its_metals_(and_how_many_O_each_has)": "Zn at 1.91 Å (3 O)", "Bader_charge_e": -0.8}], "atoms_within_3.5_Å_of_the_moving_F_xyz": "F 0.00 0.00 0.00; Zn -1.34 0.42 1.28; O -0.16 -2.44 -0.56; Ga 1.52 -2.12 0.05; Ga -0.88 -1.51 -1.96; O -2.43 1.48 0.04; O 2.74 -0.95 -0.51; O -0.45 1.69 2.66; O 0.25 -0.74 -3.13; Zn -1.45 2.94 -0.82; O -2.57 -0.96 1.99; O 1.50 -2.48 1.85", "imaginary_wavenumber_cm⁻¹": 110}, "end": {"it_is": "a fluoride ion", "its_anions": [{"atom": "F", "its_metals_(and_how_many_O_each_has)": "Ga at 1.95 Å (4 O), Zn at 2.09 Å (3 O), Ga at 2.34 Å (4 O)", "Bader_charge_e": -0.8}]}, "end_over_the_start_eV": {"r²SCAN": -0.03, "HSE06": -0.19, "DD-PBE0": -0.31, "HISS": -0.5}, "barrier_eV": {"r²SCAN": 0.47, "HSE06": 0.41, "DD-PBE0": 0.38, "HISS": 0.32}, "barrier's_range_across_methods": {"eV": 0.16, "percent_of_their_mean": 40}, "zero-point_change_eV": 0.03, "rates": {"100 °C": {"prefactor_THz": 1.4, "log10_of_the_rate_per_second": {"r²SCAN": 5.7, "HSE06": 6.6, "DD-PBE0": 6.9, "HISS": 7.9}, "range_in_decades": 2.1}, "250 °C": {"prefactor_THz": 1.7, "log10_of_the_rate_per_second": {"r²SCAN": 7.6, "HSE06": 8.3, "DD-PBE0": 8.5, "HISS": 9.2}, "range_in_decades": 1.5}, "400 °C": {"prefactor_THz": 1.8, "log10_of_the_rate_per_second": {"r²SCAN": 8.7, "HSE06": 9.2, "DD-PBE0": 9.4, "HISS": 9.9}, "range_in_decades": 1.2}}}, {"hop": "F moves to another place", "its_move_Å": 2.91, "its_metals": {"kept": "none", "lost": "GaZn", "gained": "InZn"}, "saddles_on_the_way": 1, "film's_change": {"furthest_move": "F by 2.91 Å", "move_over_0.5_Å": "1 F, 1 O and 2 Zn", "bonds_broken": "1 In–O and 1 Zn–O", "bonds_made": "3 Zn–O"}, "saddle": {"its_unstable_mode_moves_most": "F", "its_anions": [{"atom": "F", "its_metals_(and_how_many_O_each_has)": "Zn at 2.07 Å (4 O), Ga at 2.32 Å (4 O)", "Bader_charge_e": -0.82}], "atoms_within_3.5_Å_of_the_moving_F_xyz": "F 0.00 0.00 0.00; Zn 1.81 0.05 -1.00; Ga 0.62 -2.05 0.90; O 2.19 -1.30 0.49; O -1.11 -2.38 0.38; O -0.95 -0.88 -2.40; Ga -1.90 -1.64 -1.08; O 1.29 1.72 -2.10; O 2.79 1.46 0.13; In -0.48 1.11 -2.93; In 0.41 3.16 -0.93; O -1.53 2.51 -1.58; In 2.82 0.22 1.79", "imaginary_wavenumber_cm⁻¹": 89}, "end": {"it_is": "a fluoride ion", "its_anions": [{"atom": "F", "its_metals_(and_how_many_O_each_has)": "Zn at 2.14 Å (4 O), In at 2.16 Å (5 O)", "Bader_charge_e": -0.79}]}, "end_over_the_start_eV": {"r²SCAN": 0.72, "HSE06": 0.75, "DD-PBE0": 0.75, "HISS": 0.77}, "barrier_eV": {"r²SCAN": 1.1, "HSE06": 1.11, "DD-PBE0": 1.14, "HISS": 1.19}, "barrier's_range_across_methods": {"eV": 0.1, "percent_of_their_mean": 8}, "zero-point_change_eV": 0.0, "rates": {"100 °C": {"prefactor_THz": 1.0, "log10_of_the_rate_per_second": {"r²SCAN": -2.8, "HSE06": -3.0, "DD-PBE0": -3.3, "HISS": -4.1}, "range_in_decades": 1.3}, "250 °C": {"prefactor_THz": 1.0, "log10_of_the_rate_per_second": {"r²SCAN": 1.4, "HSE06": 1.3, "DD-PBE0": 1.1, "HISS": 0.5}, "range_in_decades": 0.9}, "400 °C": {"prefactor_THz": 1.0, "log10_of_the_rate_per_second": {"r²SCAN": 3.8, "HSE06": 3.7, "DD-PBE0": 3.5, "HISS": 3.1}, "range_in_decades": 0.7}}}], "barriers_of_the_other_hops_that_were_found,_in_r²SCAN_at_the_lower_cutoff_eV": [1.18, 1.35, 1.71], "notes": ["r²SCAN's search also met a minimum 0.28 eV under the start, with the defect 5.4 Å away and 4 of the atoms moved by over 0.5 Å.", "At the start, relaxing in HSE06 led to another structure, with a move of 0.6 Å, so that has no value."]}], "note_on_the_runs": "A run of rough relaxations has up to four, with the time of all and the steps of the longest.", "run_times": ["rough r²SCAN relaxations of a search, in our DFT code, 6 runs (169 atoms): 349 to 1,270 s each on 4 vCPUs (AMD EPYC, Intel Xeon).", "rough r²SCAN bands, with their saddles and descents, in our DFT code, 28 runs (169 atoms): 260 to 7,704 s each on 4 vCPUs (AMD EPYC, AMD EPYC 9755, Intel Xeon).", "r²SCAN saddle search and single point, in our DFT code, 2 runs (169 atoms): 313 to 330 s each on 8 vCPUs (AMD EPYC 9755).", "single points in HSE06, DD-PBE0, HISS, with the search for lower states, in our DFT code, 4 runs (169 atoms): 40 to 41 s each on one H100.", "HSE06 saddle search and single point, in our DFT code, 2 runs (169 atoms): 33 to 35 s each on one H100.", "r²SCAN relaxation and single point, in our DFT code, 2 runs (169 atoms): 234 to 265 s each on 8 vCPUs (AMD EPYC 9755).", "HSE06 relaxation and single point, in our DFT code, 2 runs (169 atoms): 23 to 24 s each on one H100.", "the whole cell's rough r²SCAN force constants, by finite differences, in our DFT code, 3 runs (169 atoms): 220 to 221 s each on one H100."]}